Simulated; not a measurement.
{"formula": "Ba8In3", "space_group": "P-1", "property": "relaxed structure and formation energy", "method": {"name": "r²SCAN", "program": "dft", "known_error": "On alloys and other crystals with few anions or none in our tests, it missed measured formation enthalpies by 0.05 eV per atom and volumes by 1.5% on average. Its competing phases and elements may have used any of our builds. Put on one zero, their energies agreed within 0.13 meV per atom in nine of ten, but about one magnetic run in fifty ended in another state."}, "notes": ["A learned potential took the relaxation's first steps, and DFT finished it. No distortion of lower symmetry was looked for, except any that an order of spins or orbitals brings, so the crystal may be unstable against one.", "The hull is built from a list of measured and predicted phases of these elements, in the same method. Most of those were relaxed by a learned potential and then loosely by DFT, which in a few left the potential's cell as it was.", "The states at the Fermi level are averaged over about 0.1 eV.", "A label such as Ba1 counts that element's sites, in the structure's order.", "The formation energy is relative to bcc Ba and tetragonal In.", "Our list of phases has no other structure of this formula, so none was compared."], "caution": "Some of these results are doubtful; see the notes after them.", "values": {"formation_energy_eV_per_atom": -0.375, "energy_above_hull_meV_per_atom": 7, "cohesive_energy_eV_per_atom": 2.51, "band_gap_eV": 0.0, "states_at_fermi_level_per_eV_per_atom": 0.39, "unenhanced_sommerfeld_coefficient_mJ_per_K2_per_mol_of_atoms": 0.93, "density_g_per_cm3": 4.68, "volume_Å3_per_atom": 46.53, "magnetic_order": "ferromagnetic", "kind_of_order_is_decided_in_this_method": false, "net_moment_μB_per_formula_unit": 1.0, "dimensions_of_bonding": 3, "is_polar": false, "nearest_neighbours_Å": {"Ba–In": 3.56}, "neighbours": {"Ba1 and Ba2": "4 In at 3.60 to 4.21 Å and 9 Ba at 3.88 to 4.68 Å", "Ba3": "3 In (1 at 3.62, 1 at 3.73 and 1 at 3.79 Å) and 9 Ba at 3.88 to 4.56 Å", "Ba4 and Ba7": "4 In at 3.56 to 4.06 Å and 8 Ba at 4.03 to 4.61 Å", "Ba5": "3 In (1 at 3.65, 1 at 3.71 and 1 at 3.80 Å) and 8 Ba at 3.84 to 4.49 Å", "Ba6": "4 In at 3.72 to 3.95 Å and 8 Ba at 3.84 to 4.51 Å", "Ba8": "3 In (1 at 3.67, 1 at 3.73 and 1 at 4.10 Å) and 10 Ba at 3.98 to 4.56 Å", "In1": "8 Ba at 3.60 to 3.67 Å [cube]", "In2": "10 Ba at 3.79 to 3.98 Å", "In3 and In4": "10 Ba at 3.56 to 4.21 Å"}, "lowest_mixture_of_other_formulas": [{"formula": "Ba28In11", "space_group": "Imm2", "share_of_atoms": 0.967, "formation_energy_eV_per_atom": -0.395, "structure_is_by_analogy": true}, {"formula": "Ba", "share_of_atoms": 0.033}], "energy_above_that_mixture_meV_per_atom": 7}, "structure": {"cell": {"a": 10.76, "b": 10.76, "c": 10.846, "alpha": 70.13, "beta": 79.34, "gamma": 60.11}, "sites": [["Ba", "2i", 0.0207, 0.0978, 0.6474], ["Ba", "2i", 0.0495, 0.6212, 0.1121], ["Ba", "2i", 0.1252, 0.645, 0.6994], ["Ba", "2i", 0.2937, 0.0047, 0.1111], ["Ba", "2i", 0.3315, 0.2095, 0.7019], ["Ba", "2i", 0.3328, 0.2038, 0.3495], ["Ba", "2i", 0.3469, 0.7309, 0.8956], ["Ba", "2i", 0.403, 0.5634, 0.3336], ["In", "1a", 0, 0, 0], ["In", "1g", 0, 0.5, 0.5], ["In", "2i", 0.3403, 0.8338, 0.5027], ["In", "2i", 0.3387, 0.3386, 0.97]], "relaxed_in": "r²SCAN", "before_relaxation": {"source": "a guess, made by putting other elements into another crystal's structure, and relaxing or resizing it with learned potentials", "space_group": "P-1", "cell": {"a": 10.623, "b": 10.682, "c": 10.755, "alpha": 69.89, "beta": 79.32, "gamma": 60.24}, "sites": [["Ba", "2i", 0.0154, 0.1045, 0.6467], ["Ba", "2i", 0.044, 0.6192, 0.1117], ["Ba", "2i", 0.1234, 0.6516, 0.6961], ["Ba", "2i", 0.2995, 0.0023, 0.1122], ["Ba", "2i", 0.3306, 0.213, 0.6978], ["Ba", "2i", 0.3324, 0.2069, 0.3504], ["Ba", "2i", 0.3465, 0.7309, 0.8936], ["Ba", "2i", 0.4065, 0.5623, 0.3299], ["In", "1a", 0, 0, 0], ["In", "1g", 0, 0.5, 0.5], ["In", "2i", 0.3355, 0.8399, 0.5005], ["In", "2i", 0.3393, 0.3405, 0.9685]]}}, "notes_on_the_results": {"notes": ["The relaxed crystal is itself among the listed phases, one built by analogy with a form of Ca₈In₃.", "The magnetic order is undecided, since the lowest states are too close to rank with confidence. DFT often gives a metal weak moments that the real one lacks, so this one's may not be real."]}, "run_times": {"relaxation_and_ground_state": ["The learned potential PET-MAD, first guess at the structure, which DFT may not use (22 atoms): 11 s on 4 vCPUs (AMD EPYC).", "r²SCAN single point, 11 runs: from 17 s (22 atoms, 4×4×4 k-mesh, light settings) to 5.0 min (88 atoms, 16 k-points, spin-polarised, light settings) on 16 vCPUs (AMD EPYC), summing to 19 min.", "r²SCAN relaxation, 4 runs (spin-polarised): from 2.3 min (22 atoms, 100 k-points, 2 steps) to 5.5 min (44 atoms, 24 k-points, 5 steps) on 16 vCPUs (AMD EPYC), summing to 16 min.", "r²SCAN relaxation (88 atoms, 25 k-points, spin-polarised, 5 steps): 8.8 min on 32 vCPUs (AMD EPYC).", "r²SCAN single point with band energies, 2 runs (22 atoms, 100 k-points, spin-polarised): 3.7 min (bands at 142 k-points) and 4.5 min (bands at 53 k-points) on 16 vCPUs (AMD EPYC).", "Together these used 16 vCPU-hours."]}}